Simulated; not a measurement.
{"property": "segregation of a dopant, solute or vacancy to a planar fault", "host": "GaAs", "host_structure": "zinc-blende", "fault": "intrinsic stacking fault on (1 1 1)", "guest": "Ca on a site of Ga, at a charge of −1", "series": ["Guests on sites of Ga at the intrinsic stacking fault on (1 1 1) in zinc-blende GaAs"], "definition": "A segregation energy is that of the cell with the guest at a site, less that with it at the reference, 12.7 Å from the fault's middle. A negative one means that the fault binds the guest. The cell has a uniform background of opposite charge, and no free carriers. The record is for this charge alone, which needn't be the stable one. The fault is polar: in r²SCAN an electron's potential energy steps by +0.002 eV across it, as the height rises towards the cation face. So a negative guest lies 0.002 eV higher anywhere above the fault, until free carriers screen the step. Its energies are shifted to count from the crystal on the other side, with the repeated cell's own field taken out. Every method takes r²SCAN's step, so they agree more than they otherwise would. ", "method": "r²SCAN in VASP 6.6.1, with plane waves and PAW, in a fixed periodic cell of 192 sites, in which the faults lie 26 Å apart and the guest 13.9 Å from its images. The learned potential PET-MAD, which knows no charge, relaxed 20 starts, with the guest or its neighbours pushed off each site. r²SCAN relaxed every atom, from each ideal site, shaken and without symmetry. It took the PAW files As, Ga and Ca_sv, and our own optimiser moved the atoms. Any Bader charges are critic2's, on VASP's grid, and any moments are within the PAW spheres. The plane waves had a cutoff of 350 eV, with Gaussian smearing of 0.01 eV, and energies are taken to zero width. The k-mesh was 2×2×1, shifted off Γ. Each final structure was run with and without spin, unless it had closed shells and a gap of over 0.4 eV, and the lower state kept. HSE06 and PBEsol repeated the main sites as single points on r²SCAN's structures, at 350 and 350 eV. The structures were scaled by 1.002 for PBEsol, which brings the pure host to that functional's own volume. HSE06 began from r²SCAN's spin, at the one k-point (¼, ¼, ¼) and with a coarser grid for the orbitals, and its energies add r²SCAN's change from those to its own mesh and grid. There is no spin–orbit coupling, and no vibration or temperature. Neighbours are listed out to 3.00 Å, or to 1.22 times the nearest one's distance if that is more. The clean fault's and the perfect crystal's values are from smaller cells, with their own meshes and cutoffs. VASP's warning BRMIX is harmless where it comes from starting a charged cell with neutral atoms' densities.", "known_errors": "No segregation energy has been checked against a measurement. Wider or longer cells moved ten guests' energies by 0.003 eV (3%) on average, and at most by 0.019. A search with about three times the starts, and harder shakes, changed one of 32 cases drawn at random by over 0.01 eV: an interstitial H, by 0.08. None of those guests had a lone pair. Any checks and tests that are quoted were made in another program, our DFT code, on like cells. On 33 cases in semiconductors, the two programs' segregation energies differed on average by 0.005 eV (2%) in r²SCAN and 0.004 (2%) in HSE06, and at most by 0.04 of 1.5 eV.", "segregation_energy_on_the_site_nearest_the_fault's_middle_eV": {"r2SCAN": -0.183, "HSE06": -0.166, "PBEsol": -0.164}, "agreement": "The methods agree on the sign. They span 0.019, or 11% of their mean size.", "sites": [{"height_ang": 0.41, "segregation_energy_eV": {"r2SCAN": -0.183, "HSE06": -0.166, "PBEsol": -0.164}, "r2SCAN": {"without_the_guest": {"stacking": "hexagonal", "neighbours_ang": "3 As at 2.459, 1 As at 2.467"}, "neighbours_ang": "3 As at 2.740, 1 As at 2.758", "move_off_the_site_ang": 0.08, "bader_charge_e": 1.4, "gap_on_a_mesh_that_misses_the_band_edges_eV": 1.57}}, {"height_ang": -2.88, "segregation_energy_eV": {"r2SCAN": -0.064, "HSE06": -0.061, "PBEsol": -0.065}, "r2SCAN": {"without_the_guest": {"stacking": "hexagonal", "neighbours_ang": "3 As at 2.458, 1 As at 2.467"}, "neighbours_ang": "1 As at 2.724, 3 As at 2.729", "move_off_the_site_ang": 0.02, "bader_charge_e": 1.4, "gap_on_a_mesh_that_misses_the_band_edges_eV": 1.61}}, {"height_ang": 3.7, "segregation_energy_eV": {"r2SCAN": -0.111}, "r2SCAN": {"without_the_guest": {"stacking": "cubic", "neighbours_ang": "4 As at 2.457"}, "neighbours_ang": "3 As at 2.735, 1 As at 2.763", "move_off_the_site_ang": 0.12, "bader_charge_e": 1.4, "gap_on_a_mesh_that_misses_the_band_edges_eV": 1.57}}, {"height_ang": 10.25, "segregation_energy_eV": {"r2SCAN": 0.0}, "r2SCAN": {"without_the_guest": {"stacking": "cubic", "neighbours_ang": "4 As at 2.456"}, "neighbours_ang": "4 As at 2.729", "move_off_the_site_ang": 0.04, "bader_charge_e": 1.4, "gap_on_a_mesh_that_misses_the_band_edges_eV": 1.63}}, {"height_ang": -12.71, "role": "the reference", "stands_at_eV": 0.0, "r2SCAN": {"without_the_guest": {"stacking": "cubic", "neighbours_ang": "4 As at 2.456"}, "neighbours_ang": "4 As at 2.729", "move_off_the_site_ang": 0.04, "bader_charge_e": 1.4, "gap_on_a_mesh_that_misses_the_band_edges_eV": 1.64}}], "clean_fault_r2SCAN": {"energy_mJ_per_m2": 51.6, "expansion_along_the_normal_ang": 0.034, "volume_for_each_site_ang3": 22.84}, "perfect_crystal_r2SCAN": {"space_group": "F-43m (216)", "unstrained_cell_to_which_the_indices_refer": {"a_ang": 5.672, "b_ang": 5.672, "c_ang": 5.672, "alpha": 90.0, "beta": 90.0, "gamma": 90.0}, "bulk_modulus_at_fixed_shape_and_sites_GPa": 74, "unstrained_gap_on_its_own_denser_mesh_eV": 0.98}, "structures_r2SCAN": {"about": "The atoms are those nearest the guest, in Å from it, with z along the fault's normal.", "cell_ang": [[12.032, -6.947, 0.0], [0.0, 13.893, 0.0], [0.0, 0.0, 26.231]], "at_a_height_of_0.41_ang": ["Ca 0.000 0.000 0.000", "As -2.255 -1.308 -0.843", "As -0.001 2.605 -0.847", "As 2.255 -1.308 -0.844", "As 0.000 -0.006 2.758", "As 0.000 -0.006 -3.975", "Ga 0.000 2.380 -3.243", "Ga -2.066 -1.198 -3.241", "Ga 2.066 -1.198 -3.241", "Ga 2.009 3.543 0.066", "Ga -2.013 3.542 0.066", "Ga 4.076 -0.039 0.066", "Ga -4.078 -0.040 0.066", "Ga 2.066 -3.520 0.067", "Ga -2.069 -3.520 0.067", "Ga -0.001 2.309 3.429", "Ga -2.004 -1.163 3.429", "Ga 2.004 -1.163 3.429"], "at_the_reference": ["Ca 0.000 0.000 0.000", "As -0.005 0.003 2.728", "As 2.209 1.280 -0.963", "As -0.005 -2.553 -0.963", "As -2.213 1.277 -0.961", "Ga 2.015 -1.163 3.309", "Ga -2.024 -1.163 3.309", "Ga -0.005 2.335 3.309", "Ga 4.059 0.036 -0.070", "Ga 1.999 -3.534 -0.070", "Ga 2.055 3.505 -0.070", "Ga -2.008 -3.533 -0.070", "Ga -4.067 0.036 -0.070", "Ga -2.065 3.504 -0.070", "Ga 2.057 1.192 -3.359", "Ga -0.004 -2.378 -3.359", "Ga -2.063 1.191 -3.358"]}, "run_times": ["r²SCAN relaxation of the perfect crystal, in VASP (2 atoms): 119 s on 16 vCPUs (AMD EPYC).", "r²SCAN relaxation of a fault, with single points of it and of the perfect crystal, in VASP, 2 runs (16 to 28 atoms): 490 to 1,175 s each on 32 vCPUs (AMD EPYC).", "a search of a guest's sites and forms on the learned potential PET-MAD (192 atoms): 91 s on 16 vCPUs (Intel Xeon).", "r²SCAN runs of the wide cell without a guest, in VASP, 2 runs (192 atoms): 507 to 1,644 s each on 32 vCPUs (AMD EPYC).", "r²SCAN relaxation and single point of a guest at one site, in VASP, 5 runs (192 atoms): 1,736 to 2,645 s each on 32 vCPUs (AMD EPYC, Intel Xeon).", "HSE06 single points on r²SCAN's structures, in VASP, 3 runs (192 atoms): 2,646 to 3,075 s each on 32 vCPUs (AMD EPYC).", "PBEsol search for the perfect crystal's volume, in VASP (2 atoms): 22 s on 16 vCPUs (Intel Xeon).", "PBEsol single points on r²SCAN's structures, in VASP, 3 runs (192 atoms): 213 to 314 s each on 32 vCPUs (AMD EPYC)."]}